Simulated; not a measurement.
{"series": "Ordered monolayers: R = 12,12,12-trifluorododecyl; bare Pt(111); 4.28 molecules per nm²", "what_changes": "the head", "about": "These values are gathered from the members' own records, and the series may have further members that aren't given here. A pair of members is compared in the methods that have both. The methods disagree on it if two put it in opposite orders, each by more than any stated margin, and it's otherwise too close to tell if one is within that margin. Signs are counted likewise. A percentage is null where the mean size is within the margin. Agreement between methods doesn't show that they're right.", "quantities": [{"quantity": "the energy of the equation, per molecule, in eV", "methods_and_checks": ["Plane-wave PAW DFT in VASP 6.6.1, at 0 K with no vibrations. rev-vdW-DF2 relaxed the structures, and r²SCAN+rVV10, optB88-vdW and BEEF-vdW are single points on those. These calculations missed our marks against measured monolayers, as their changes of work function are off by 69 to 87%, mostly too negative, and their energies are unchecked. A second, harder search of 55 random layers found a packing over 0.1 eV lower for 3 of them, by up to 0.3 eV (16%). It moved their changes of work function, which depend strongly on the packing, by about 0.14 eV (12%) on average, and by up to 1.6 eV."], "members": [{"member": "R–COOH → RCOO* + ½ H₂", "rev-vdW-DF2": -1.21, "r²SCAN+rVV10": -1.41, "optB88-vdW": -1.7, "BEEF-vdW": -0.73}, {"member": "R–PO(OH)₂ → RPO₃H* + ½ H₂", "rev-vdW-DF2": -1.76, "r²SCAN+rVV10": -2.0, "optB88-vdW": -2.32, "BEEF-vdW": -1.21}, {"member": "R–SH → RS* + ½ H₂", "rev-vdW-DF2": -2.53, "r²SCAN+rVV10": -2.73, "optB88-vdW": -2.87, "BEEF-vdW": -1.91}], "agreement": {"margin": 0.1, "all methods": {"on_each_member's_sign": {"agree": 3, "disagree": 0}, "on_each_pair's_order": {"agree": 3, "disagree": 0}}, "r²SCAN+rVV10 against rev-vdW-DF2": {"on_each_member's_sign": {"agree": 3, "disagree": 0}, "on_each_pair's_order": {"agree": 3, "disagree": 0}, "mean_difference": -0.213, "mean_absolute_difference_as_percent_of_the_mean_size": 11.6, "mean_absolute_difference_in_changes_between_members_as_percent_of_their_mean_size": 3.0}, "optB88-vdW against rev-vdW-DF2": {"on_each_member's_sign": {"agree": 3, "disagree": 0}, "on_each_pair's_order": {"agree": 3, "disagree": 0}, "mean_difference": -0.463, "mean_absolute_difference_as_percent_of_the_mean_size": 25.3, "mean_absolute_difference_in_changes_between_members_as_percent_of_their_mean_size": 16.7}, "BEEF-vdW against rev-vdW-DF2": {"on_each_member's_sign": {"agree": 3, "disagree": 0}, "on_each_pair's_order": {"agree": 3, "disagree": 0}, "mean_difference": 0.55, "mean_absolute_difference_as_percent_of_the_mean_size": 30.0, "mean_absolute_difference_in_changes_between_members_as_percent_of_their_mean_size": 10.6}}}, {"quantity": "the change of work function, in eV", "methods_and_checks": ["Plane-wave PAW DFT in VASP 6.6.1, at 0 K with no vibrations. rev-vdW-DF2 relaxed the structures, and r²SCAN+rVV10, optB88-vdW and BEEF-vdW are single points on those. These calculations missed our marks against measured monolayers, as their changes of work function are off by 69 to 87%, mostly too negative, and their energies are unchecked. A second, harder search of 55 random layers found a packing over 0.1 eV lower for 3 of them, by up to 0.3 eV (16%). It moved their changes of work function, which depend strongly on the packing, by about 0.14 eV (12%) on average, and by up to 1.6 eV."], "members": [{"member": "R–COOH → RCOO* + ½ H₂", "rev-vdW-DF2": -0.63, "r²SCAN+rVV10": -0.61, "optB88-vdW": -0.57, "BEEF-vdW": -0.43}, {"member": "R–PO(OH)₂ → RPO₃H* + ½ H₂", "rev-vdW-DF2": -0.21, "r²SCAN+rVV10": -0.15, "optB88-vdW": -0.16, "BEEF-vdW": 0.0}, {"member": "R–SH → RS* + ½ H₂", "rev-vdW-DF2": -0.5, "r²SCAN+rVV10": -0.46, "optB88-vdW": -0.45, "BEEF-vdW": -0.31}], "agreement": {"margin": 0.3, "all methods": {"on_each_member's_sign": {"agree": 2, "disagree": 0, "too_close_to_tell": 1}, "on_each_pair's_order": {"agree": 1, "disagree": 0, "too_close_to_tell": 2}}, "r²SCAN+rVV10 against rev-vdW-DF2": {"on_each_member's_sign": {"agree": 2, "disagree": 0, "too_close_to_tell": 1}, "on_each_pair's_order": {"agree": 1, "disagree": 0, "too_close_to_tell": 2}, "mean_difference": 0.04, "mean_absolute_difference_as_percent_of_the_mean_size": 9.0, "mean_absolute_difference_in_changes_between_members_as_percent_of_their_mean_size": null}, "optB88-vdW against rev-vdW-DF2": {"on_each_member's_sign": {"agree": 2, "disagree": 0, "too_close_to_tell": 1}, "on_each_pair's_order": {"agree": 1, "disagree": 0, "too_close_to_tell": 2}, "mean_difference": 0.0533, "mean_absolute_difference_as_percent_of_the_mean_size": 11.9, "mean_absolute_difference_in_changes_between_members_as_percent_of_their_mean_size": null}, "BEEF-vdW against rev-vdW-DF2": {"on_each_member's_sign": {"agree": 2, "disagree": 0, "too_close_to_tell": 1}, "on_each_pair's_order": {"agree": 1, "disagree": 0, "too_close_to_tell": 2}, "mean_difference": 0.2, "mean_absolute_difference_as_percent_of_the_mean_size": 44.8, "mean_absolute_difference_in_changes_between_members_as_percent_of_their_mean_size": null}}}]}